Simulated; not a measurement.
{"formula": "Rb2Li2TiSe4", "space_group": "P4_2/mcm", "property": "effective masses", "method": {"name": "r²SCAN+rVV10 without spin–orbit coupling or phonons, as the bare bands' conductivity masses, averaged over each edge's carriers at 300 K", "program": "The DFT code and BoltzTraP2 26.3.1", "known_error": "In our tests against HSE06 with spin–orbit coupling, r²SCAN's mean masses were 8% off for the electrons of 12 semiconductors and 13% off for the holes of nine, which were mostly too light."}, "notes": ["A carrier's mass is the harmonic mean over directions.", "The distance to the next band is the least at one k-point, among the states within 0.1 eV of the edge.", "The remaining notes are on the crystal's structure and ground state.", "The gap in r²SCAN+rVV10 is typically 20 to 30% too narrow, by our tests."], "values": {"electron_mass_mₑ": 2.3, "electron_masses_by_direction_mₑ": {"in the ab plane": 2.0, "along c": 3.2}, "electron_density_of_states_mass_mₑ": 2.9, "effective_density_of_conduction_states_at_300_K_per_cm3": 1.2e+20, "conduction_bottom_at": "Γ", "distance_to_the_next_conduction_band_eV": 0.0, "hole_mass_mₑ": 1.0, "hole_masses_by_direction_mₑ": {"in the ab plane": 1.2, "along c": 0.8}, "hole_density_of_states_mass_mₑ": 1.7, "effective_density_of_valence_states_at_300_K_per_cm3": 5.6e+19, "valence_top_at": "X", "distance_to_the_next_valence_band_eV": 0.38}, "structure": {"cell": {"a": 6.097, "c": 13.425}, "sites": [["Rb", "4i", 0.264, 0.264, 0], ["Li", "4e", 0, 0.5, 0.25], ["Ti", "2b", 0, 0, 0.25], ["Se", "8o", 0.2275, 0.2275, 0.3509]], "relaxed_in": "r²SCAN+rVV10", "starting_structure": "a guess, made by putting other elements into another crystal's structure, and relaxing or resizing it with learned potentials"}, "ground_state": {"method": "r²SCAN+rVV10", "program": "dft", "energy_above_hull_meV_per_atom": 0, "magnetic_order": "none"}, "run_times": {"this_property": ["r²SCAN+rVV10 single point with band energies, 6 runs (18 atoms, 18 k-points): from 4 s (bands at 18 k-points) to 50 s (bands at 320 k-points) on 16 vCPUs, summing to 3.4 min.", "BoltzTraP2, band interpolation and Boltzmann transport (18 atoms, 8 bands, 407 irreducible k-points): 5 s on 4 vCPUs (AMD EPYC).", "Together these used 55 vCPU-minutes."]}}